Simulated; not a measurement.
{"formula": "BaCe2Si2S8", "space_group": "Cc", "property": "orbital make-up of the electronic states", "method": {"name": "r²SCAN+rVV10, with Löwdin's projections of the states", "program": "our DFT code", "known_error": "In our tests on 61 crystals, our DFT code and VASP agreed within 0.05 eV on a centre and 1 point on a share nine times in ten, but another choice of orbitals often changes a share by 10 to 60% of itself, and typically moves a centre by 0.1 eV, or by 0.3 for an early metal's d and 0.7 for a metal's p."}, "notes": ["Our DFT code projects the states on free atoms' orbitals, made orthogonal by Löwdin's method, and our own script averages over energy, so counts and shares are approximate.", "A shell's centre is the mean energy of the middle 80% of its filled states, over all its element's atoms, and its marks are the means around their 10% and 90% points. Its count includes its share of the bonds, so a formally empty shell has one too.", "Energies are from the valence-band top, and states are counted down to −12 eV, or −17 for Ba 5p, Ce 5d, Si 3p and S 3p. A shell may have gaps between its marks, so its centre is a mean and needn't be a level. Weight in a distant band can pull a mark far out, and the centre too.", "The shares of the highest filled and the lowest empty state are means over any states that are degenerate with them. Those within 0.3 eV can differ, since a flatter band nearby can outweigh that state.", "The rest of the states lies in shells that aren't named, such as most elements' outer s, or in no orbital, as between the atoms. Most metals' empty p shells aren't projected on, so their neighbours' counts and shares take in part of that weight.", "The empty d shell of Ba is projected on for the shares, and not for the counts.", "The d shells of Ba and Ce are wide enough to take in part of the neighbours' states, so their weight in the filled states can be too high.", "These states are calculated without spin–orbit coupling, which would split Ba 5p and Ce 4f.", "The remaining notes are on the crystal's structure and ground state.", "r²SCAN leaves the 4f electron of trivalent Ce at the Fermi level, which can make an insulator a metal. A partly filled 4f shell has several states in r²SCAN, and a calculation can end in one that is up to 0.1 eV per atom above the lowest.", "r²SCAN+rVV10 can choose the wrong magnetic order, or give one to a crystal that really has none."], "caution": "The crystal's structure or ground state is in some doubt; see the notes after the results.", "values": {"filled_shells": {"Ba 5p": {"electrons_per_atom": 6.0, "centre_eV": -12.89, "lower_mark_eV": -13.8, "upper_mark_eV": -12.2}, "Ce 5d": {"electrons_per_atom": 1.6, "centre_eV": null, "lower_mark_eV": null, "upper_mark_eV": -1.9}, "Ce 4f": {"electrons_per_atom": 1.2, "centre_eV": -0.23, "lower_mark_eV": -2.3, "upper_mark_eV": 0.0}, "Si 3p": {"electrons_per_atom": 2.2, "centre_eV": null, "lower_mark_eV": null, "upper_mark_eV": -4.2}, "S 3p": {"electrons_per_atom": 4.7, "centre_eV": -3.16, "lower_mark_eV": -5.7, "upper_mark_eV": -1.6}}, "shares_within_0.3_eV_of_the_valence_band_top_percent": {"Ce 4f": 98, "S 3p": 1}, "shares_within_0.3_eV_of_the_conduction_band_bottom_percent": {"Ce 4f": 96, "S 3p": 1, "Ce 5d": 1, "the rest": 1}, "shares_of_the_highest_filled_state_percent": {"Ce 4f": 97, "S 3p": 2}, "shares_of_the_lowest_empty_state_percent": {"Ce 4f": 97, "S 3p": 1, "the rest": 1}, "other_spins_edge_below_the_valence_band_top_eV": 1.2, "other_spins_edge_above_the_conduction_band_bottom_eV": 0.77, "top_and_bottom_have_opposite_spins": false}, "structure": {"cell": {"a": 15.465, "b": 9.276, "c": 10.284, "beta": 118.57}, "sites": [["Ba", "4a", 0, 0.073, 0], ["Ce", "4a", 0.1742, 0.443, 0.4846], ["Ce", "4a", 0.3293, 0.0962, 0.9871], ["Si", "4a", 0.0885, 0.2698, 0.7214], ["Si", "4a", 0.2592, 0.2376, 0.2578], ["S", "4a", 0.0057, 0.4036, 0.7873], ["S", "4a", 0.0104, 0.2727, 0.4841], ["S", "4a", 0.1076, 0.0648, 0.8182], ["S", "4a", 0.1197, 0.3325, 0.1823], ["S", "4a", 0.235, 0.3482, 0.7934], ["S", "4a", 0.2614, 0.0221, 0.1911], ["S", "4a", 0.3274, 0.2358, 0.4947], ["S", "4a", 0.3332, 0.3625, 0.1655]], "relaxed_in": "r²SCAN+rVV10", "starting_structure": "a guess, made by putting other elements into another crystal's structure, and relaxing or resizing it with learned potentials"}, "ground_state": {"method": "r²SCAN+rVV10", "program": "our DFT code", "energy_above_hull_meV_per_atom": 0, "magnetic_order": "ferromagnetic", "kind_of_order_is_decided_in_this_method": false}, "notes_on_the_results": {"notes": ["Part of Ce 5d lies far down, among the s bands, which pull its lower mark down to −12.8 eV, and can pull its centre too, which comes out at −4.39 eV, so neither is given as a value.", "Part of Si 3p lies far down, among the s bands, which pull its lower mark down to −13.4 eV, and can pull its centre too, which comes out at −7.67 eV, so neither is given as a value.", "The highest energy at which Ba 5p holds most of the states is −12.13 eV, and the next band begins 4.45 eV above that.", "The remaining notes are on the crystal's structure and ground state.", "The magnetic order is undecided, since the lowest states are too close to rank with confidence.", "Beside the open 4f shell of trivalent Ce, the gap in r²SCAN+rVV10 usually opens at the 4f levels, and one of this size was typically a third of HSE06's in our tests."]}, "run_times": {"this_property": ["Our DFT code, r²SCAN+rVV10 single point with density of states, 2 runs (26 atoms, 4×4×4 k-mesh, 384-point k-mesh for the density of states, spin-polarised): 15 to 18 min each on 16 vCPUs.", "Of these, the runs added for the analysis of the shells (methods run: r²SCAN+rVV10) used 4.0 vCPU-hours.", "Of these, the runs added for the analysis of the band edges (methods run: r²SCAN+rVV10) used 4.9 vCPU-hours.", "A calculation may also rest on runs that weren't added for it."]}}